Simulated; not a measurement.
{"series": "Pd clusters on Pt(111)", "what_changes": "the number of atoms", "about": "These values are gathered from the members' own records, and the series may have further members that aren't given here. A pair of members is compared in the methods that have both. The methods disagree on it if two put it in opposite orders, each by more than any stated margin, and it's otherwise too close to tell if one is within that margin. Signs are counted likewise. A percentage is null where the mean size is within the margin. Agreement between methods doesn't show that they're right.", "quantities": [{"quantity": "binding of the last atom, against a lone adatom, in eV", "methods_and_checks": ["Slab DFT in our DFT code, on the lowest flat and heaped clusters that a search with learned potentials and DFT found. Each semilocal method relaxed those, and any hybrid's or VASP's values are single points. A positive binding is a gain. One that breaks or much stretches a bond of the slab counts as reacted, and is used only where no other was found, or where most clusters react. A cluster is heaped if an atom sits on top of others, or stands over 1.2 Å above one and clearly further from the slab, so an upright one counts. Any other is called flat, and can be tilted, puckered or even three-dimensional. Either may be a saddle. This method missed our own marks against measurements. In r²SCAN+rVV10, dimers' binding on metals had a median error of 47% (0.09 eV; always guessing the measured median gives 34%), too strong in 6 of 14, with the right sign in 10 of 11 changes over 0.1 eV. Lone atoms' binding, nearly all on metals, had a median error of 26% (0.53 eV; always guessing the measured median gives 15%), too strong in 21 of 26, with the right sign in 48 of 62 changes over 0.1 eV. Whether the flat cluster of six is the lower gave the observed wetting in 50 of 59 pairs, and wrongly said 'wets' in 9 and 'does not wet' in 0, while guessing that metals alone are wetted gets 50. No nitride, silica or passivated face was among these. The search can miss a form's lowest cluster, and the slab, its mesh or a sheet's cell can be too small. A search of twice the effort from another seed, on 25 random pairs whose surface mostly stays intact, ended over 0.1 eV lower for 8 of 129 structures and as much higher for 1 (by at most 1.2 eV, or 11% of that one's binding against free atoms). It found 6 forms that the first hadn't, and missed 3. With a denser mesh (and a metal one layer thicker) or a wider sheet, the binding per atom of 12 clusters of four against free atoms moved by at most 0.09 eV (2%). Heaped less flat moved by at most 0.11 eV (10% of its mean size), but for one case whose new search missed the lowest heap, by 2.0 eV."], "members": [{"member": "2 atoms", "note": "Its own record lists doubts.", "r²SCAN+rVV10": 0.14, "RPBE": 0.08, "PBEsol": 0.2}, {"member": "3 atoms", "note": "Its own record lists doubts.", "r²SCAN+rVV10": 0.31, "RPBE": 0.19, "PBEsol": 0.41}, {"member": "4 atoms", "note": "Its own record lists doubts.", "r²SCAN+rVV10": 0.31, "RPBE": 0.17, "PBEsol": 0.4}, {"member": "5 atoms", "note": "Its own record lists doubts.", "r²SCAN+rVV10": 0.4, "RPBE": 0.25, "PBEsol": 0.5}, {"member": "6 atoms", "note": "Its own record lists doubts.", "r²SCAN+rVV10": 0.43, "RPBE": 0.27, "PBEsol": 0.54}], "agreement": {"margin": 0.05, "all methods": {"on_each_member's_sign": {"agree": 5, "disagree": 0}, "on_each_pair's_order": {"agree": 8, "disagree": 0, "too_close_to_tell": 2}}, "RPBE against r²SCAN+rVV10": {"on_each_member's_sign": {"agree": 5, "disagree": 0}, "on_each_pair's_order": {"agree": 8, "disagree": 0, "too_close_to_tell": 2}, "mean_difference": -0.126, "mean_absolute_difference_as_percent_of_the_mean_size": 39.6, "mean_absolute_difference_in_changes_between_members_as_percent_of_their_mean_size": 34.3}, "PBEsol against r²SCAN+rVV10": {"on_each_member's_sign": {"agree": 5, "disagree": 0}, "on_each_pair's_order": {"agree": 8, "disagree": 0, "too_close_to_tell": 2}, "mean_difference": 0.092, "mean_absolute_difference_as_percent_of_the_mean_size": 28.9, "mean_absolute_difference_in_changes_between_members_as_percent_of_their_mean_size": 16.4}}}, {"quantity": "energy per atom over the bulk metal, in eV", "methods_and_checks": ["Slab DFT in our DFT code, on the lowest flat and heaped clusters that a search with learned potentials and DFT found. Each semilocal method relaxed those, and any hybrid's or VASP's values are single points. A positive binding is a gain. One that breaks or much stretches a bond of the slab counts as reacted, and is used only where no other was found, or where most clusters react. A cluster is heaped if an atom sits on top of others, or stands over 1.2 Å above one and clearly further from the slab, so an upright one counts. Any other is called flat, and can be tilted, puckered or even three-dimensional. Either may be a saddle. This method missed our own marks against measurements. In r²SCAN+rVV10, dimers' binding on metals had a median error of 47% (0.09 eV; always guessing the measured median gives 34%), too strong in 6 of 14, with the right sign in 10 of 11 changes over 0.1 eV. Lone atoms' binding, nearly all on metals, had a median error of 26% (0.53 eV; always guessing the measured median gives 15%), too strong in 21 of 26, with the right sign in 48 of 62 changes over 0.1 eV. Whether the flat cluster of six is the lower gave the observed wetting in 50 of 59 pairs, and wrongly said 'wets' in 9 and 'does not wet' in 0, while guessing that metals alone are wetted gets 50. No nitride, silica or passivated face was among these. The search can miss a form's lowest cluster, and the slab, its mesh or a sheet's cell can be too small. A search of twice the effort from another seed, on 25 random pairs whose surface mostly stays intact, ended over 0.1 eV lower for 8 of 129 structures and as much higher for 1 (by at most 1.2 eV, or 11% of that one's binding against free atoms). It found 6 forms that the first hadn't, and missed 3. With a denser mesh (and a metal one layer thicker) or a wider sheet, the binding per atom of 12 clusters of four against free atoms moved by at most 0.09 eV (2%). Heaped less flat moved by at most 0.11 eV (10% of its mean size), but for one case whose new search missed the lowest heap, by 2.0 eV."], "members": [{"member": "2 atoms", "note": "Its own record lists doubts.", "r²SCAN+rVV10": 0.59, "RPBE": 0.38, "PBEsol": 0.68}, {"member": "3 atoms", "note": "Its own record lists doubts.", "r²SCAN+rVV10": 0.51, "RPBE": 0.32, "PBEsol": 0.58}, {"member": "4 atoms", "note": "Its own record lists doubts.", "r²SCAN+rVV10": 0.47, "RPBE": 0.3, "PBEsol": 0.53}, {"member": "5 atoms", "note": "Its own record lists doubts.", "r²SCAN+rVV10": 0.43, "RPBE": 0.28, "PBEsol": 0.48}, {"member": "6 atoms", "note": "Its own record lists doubts.", "r²SCAN+rVV10": 0.4, "RPBE": 0.25, "PBEsol": 0.44}], "agreement": {"margin": 0.04, "all methods": {"on_each_member's_sign": {"agree": 5, "disagree": 0}, "on_each_pair's_order": {"agree": 6, "disagree": 0, "too_close_to_tell": 4}}, "RPBE against r²SCAN+rVV10": {"on_each_member's_sign": {"agree": 5, "disagree": 0}, "on_each_pair's_order": {"agree": 6, "disagree": 0, "too_close_to_tell": 4}, "mean_difference": -0.174, "mean_absolute_difference_as_percent_of_the_mean_size": 36.2, "mean_absolute_difference_in_changes_between_members_as_percent_of_their_mean_size": 34.8}, "PBEsol against r²SCAN+rVV10": {"on_each_member's_sign": {"agree": 5, "disagree": 0}, "on_each_pair's_order": {"agree": 7, "disagree": 0, "too_close_to_tell": 3}, "mean_difference": 0.062, "mean_absolute_difference_as_percent_of_the_mean_size": 12.9, "mean_absolute_difference_in_changes_between_members_as_percent_of_their_mean_size": 26.1}}}, {"quantity": "heaped less flat, for the whole cluster (positive if flat is lower), in eV", "methods_and_checks": ["Slab DFT in our DFT code, on the lowest flat and heaped clusters that a search with learned potentials and DFT found. Each semilocal method relaxed those, and any hybrid's or VASP's values are single points. A positive binding is a gain. One that breaks or much stretches a bond of the slab counts as reacted, and is used only where no other was found, or where most clusters react. A cluster is heaped if an atom sits on top of others, or stands over 1.2 Å above one and clearly further from the slab, so an upright one counts. Any other is called flat, and can be tilted, puckered or even three-dimensional. Either may be a saddle. This method missed our own marks against measurements. In r²SCAN+rVV10, dimers' binding on metals had a median error of 47% (0.09 eV; always guessing the measured median gives 34%), too strong in 6 of 14, with the right sign in 10 of 11 changes over 0.1 eV. Lone atoms' binding, nearly all on metals, had a median error of 26% (0.53 eV; always guessing the measured median gives 15%), too strong in 21 of 26, with the right sign in 48 of 62 changes over 0.1 eV. Whether the flat cluster of six is the lower gave the observed wetting in 50 of 59 pairs, and wrongly said 'wets' in 9 and 'does not wet' in 0, while guessing that metals alone are wetted gets 50. No nitride, silica or passivated face was among these. The search can miss a form's lowest cluster, and the slab, its mesh or a sheet's cell can be too small. A search of twice the effort from another seed, on 25 random pairs whose surface mostly stays intact, ended over 0.1 eV lower for 8 of 129 structures and as much higher for 1 (by at most 1.2 eV, or 11% of that one's binding against free atoms). It found 6 forms that the first hadn't, and missed 3. With a denser mesh (and a metal one layer thicker) or a wider sheet, the binding per atom of 12 clusters of four against free atoms moved by at most 0.09 eV (2%). Heaped less flat moved by at most 0.11 eV (10% of its mean size), but for one case whose new search missed the lowest heap, by 2.0 eV."], "members": [{"member": "4 atoms", "note": "Its own record lists doubts.", "r²SCAN+rVV10": 1.24, "RPBE": 0.86, "PBEsol": 1.15}, {"member": "5 atoms", "note": "Its own record lists doubts.", "r²SCAN+rVV10": 0.92, "RPBE": 0.66, "PBEsol": 0.86}, {"member": "6 atoms", "note": "Its own record lists doubts.", "r²SCAN+rVV10": 0.84, "RPBE": 0.69, "PBEsol": 0.84}], "agreement": {"margin": 0.05, "all methods": {"on_each_member's_sign": {"agree": 3, "disagree": 0}, "on_each_pair's_order": {"agree": 2, "disagree": 0, "too_close_to_tell": 1}}, "RPBE against r²SCAN+rVV10": {"on_each_member's_sign": {"agree": 3, "disagree": 0}, "on_each_pair's_order": {"agree": 2, "disagree": 0, "too_close_to_tell": 1}, "mean_difference": -0.263, "mean_absolute_difference_as_percent_of_the_mean_size": 26.3, "mean_absolute_difference_in_changes_between_members_as_percent_of_their_mean_size": 57.5}, "PBEsol against r²SCAN+rVV10": {"on_each_member's_sign": {"agree": 3, "disagree": 0}, "on_each_pair's_order": {"agree": 2, "disagree": 0, "too_close_to_tell": 1}, "mean_difference": -0.05, "mean_absolute_difference_as_percent_of_the_mean_size": 5.0, "mean_absolute_difference_in_changes_between_members_as_percent_of_their_mean_size": 22.5}}}]}